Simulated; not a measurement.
{"material": "Pnma BaI₂(100) on I4₁/amd TiO₂(112)", "family": "junctions of semiconductors and insulators", "design": {"substrate": "TiO2 I4_1/amd", "film": "BaI2", "fit": 1}, "method": "One abrupt interface between two stoichiometric slabs in vacuum, at 0 K, with the film strained to the substrate. Indices are on the axes of each space group's standard setting. Each crystal was relaxed beforehand in r²SCAN+rVV10 in VASP. The learned potential PET-MAD ranked its faces and endings, and with D3 chose the arrangement, and but for magnetic metals and some other magnets set the film's thinning and inner displacements and each slab's far face, which DFT holds as they are. r²SCAN+rVV10 in our DFT code (PAW, 480 eV, dipole correction) relaxed up to 6 Å on each side of the interface, and the same atoms of each slab alone, for up to three pairs of endings. The values are those of the pair with the highest work of separation less the cost of its two cuts, which is the potential's less what the bare slabs gain in DFT. Band edges are those of the unstrained bulk crystals in HSE06, plus any spin–orbit shift from r²SCAN in VASP, lined up by the atoms' potentials in each slab's middle, and followed to the interface along any field there.", "check_against_measurements": {"summary": "The valence offsets were compared with published measurements on 103 pairs, whatever face was measured, and the conduction offsets on 40, many of them derived from measured gaps. They were 0.91 and 0.93 eV off (root mean square). Half of the valence offsets were within 0.38 eV, but 19 missed by over 1 eV, and the worst by 3.9 eV. Sorted afterwards, those with a face that is said to be made neutral by a partly filled plane, or with a warning of a field, did no better than predicting no change, and those with a gap of over 6 eV were about 1.2 eV off. The work and the dipole are unchecked. About a fifth of the library was added after this comparison: most of its magnets, ordered alloys and semimetals, every crystal of over 24 atoms, and those with Pr, Nd or a noble gas.", "properties": {"valence offset": {"bar": "missed, with a mean error in a change of 0.92 eV, against a bar of 0.35 and 1.76 for predicting no change", "least_change_taken_as_resolved": "0.95 eV"}, "conduction offset": {"bar": "missed, with a mean error in a change of 0.70 eV, against a bar of 0.35 and 1.42 for predicting no change", "least_change_taken_as_resolved": "0.95 eV"}}}, "known_limit": "Our DFT code often warns that a k-mesh, which is shifted off Γ, lacks the crystal's symmetry. For 107 bulk crystals with that warning, the HSE06 gaps were within 0.1 eV of VASP's. Its effect on the slabs is untested.", "warnings": ["Nothing tests how far the two crystals would react in time, or whether this interface could be grown. Other faces, endings or oxygen contents can give very different values."], "substrate": {"formula": "TiO2", "space_group": "I4_1/amd", "lattice_lengths_A": [3.785, 3.785, 9.516], "face": "(112)", "cells_in_the_ending": 1, "outer_planes_before_relaxing": "O₂, Ti₂ at 1.0 Å, O₂ at 1.9 Å, O₂ at 2.3 Å", "on_the_relaxed_bare_face": "each element's outermost atom lies at a depth of 0.0 Å for O and 1.0 Å for Ti", "hse06_gap_eV": 3.59, "r2scan_rvv10_gap_without_spin_orbit_coupling_eV": 2.48, "spin_orbit_coupling_included": false, "bare_ionisation_energy_eV": 8.76, "bare_electron_affinity_eV": 5.17}, "film": {"formula": "BaI2", "space_group": "Pnma", "lattice_lengths_A": [8.895, 5.285, 10.696], "face": "(100)", "cells_in_the_ending": 1, "outer_planes_before_relaxing": "I, I at 1.0 Å, Ba₂ at 2.0 Å, I at 2.9 Å", "on_the_relaxed_bare_face": "each element's outermost atom lies at a depth of 0.0 Å for I and 1.5 Å for Ba", "note": "The lattice lengths are the unstrained crystal's, and the bare levels the strained film's.", "hse06_gap_eV": 3.9, "r2scan_rvv10_gap_without_spin_orbit_coupling_eV": 3.68, "spin_orbit_coupling_included": true, "bare_ionisation_energy_eV": 6.82, "bare_electron_affinity_eV": 2.93}, "fit": "1 cell of BaI₂(100) on 2 of TiO₂(112), with [010] along [1-10], in 58.5 Å² and 126 atoms; the film is strained by +2.1% and +1.3% in the plane and −1.5% along its normal", "values": {"valence_offset_eV": 2.01, "conduction_offset_eV": 2.32, "work_of_separation_J_per_m2": 0.55, "shortest_distance_across_A": 2.61, "interface_dipole_eV": 0.07, "alignment": "staggered (type II), with the lower conduction edge in TiO₂ and the higher valence edge in BaI₂"}, "standard_errors": {}, "definitions": {"valence_offset_eV": "The film's valence edge less the substrate's.", "conduction_offset_eV": "The film's conduction edge less the substrate's.", "work_of_separation_J_per_m2": "The energy to part the interface into two relaxed slabs, with the film still strained.", "shortest_distance_across_A": "The shortest distance between an atom of the substrate and one of the film.", "interface_dipole_eV": "How far joining raises the film's levels against the substrate's, from where a common vacuum level puts them."}, "search": ["the learned potential PET-MAD, with D3's dispersion, relaxed 32 placings of 2 pairs of endings, and has a work of separation of 0.55 J/m² for this one", "TiO₂ ends, before relaxing and in one cell of its face, in O₂, Ti₂ at 1.0 Å, O₂ at 1.9 Å, O₂ at 2.3 Å", "BaI₂ ends, before relaxing and in one cell of its face, in I, I at 1.0 Å, Ba₂ at 2.0 Å, I at 2.9 Å"], "other_endings": ["in the same DFT with BaI₂ ending in I, I at 1.5 Å, Ba₂ at 2.5 Å, which ranks 0.15 J/m² behind: valence offset +2.83 eV, conduction offset +3.13 eV, dipole +1.25 eV and work of separation 0.37 J/m², with a bare ionisation energy of 7.19 eV for BaI₂ and Ba–O nearest across (its joined cell's furthest atom, of I, moved 3.24 Å; less sure, for a field in a slab and a rearranged joined cell)"], "bonding": "shortest distance across 2.61 Å (Ba–O, the film's atom first); contacts within 1.17 times their covalent radii and 0.7 Å of both atoms' shortest: Ba–O 3.4 per nm² at 2.61–2.79 Å, I–Ti 3.4 per nm² at 2.82–3.31 Å", "structure": {"cell_A": [[5.353, 0.0, 0.0], [0.0, 10.919, 0.0], [0.0, 0.0, 53.76]], "symbols": "O O Ti Ti O O O O Ti Ti O O O O Ti Ti O O O O Ti Ti O O O O Ti Ti O O O O Ti Ti O O O O Ti Ti O O O O Ti Ti O O O O Ti Ti O O O O Ti Ti O O O O Ti Ti O O O O Ti Ti O O O O Ti Ti O O O O Ti Ti O O O O Ti Ti O O O O Ti Ti O O I I Ba Ba I I I I Ba Ba I I I I Ba Ba I I I I Ba Ba I I I I Ba Ba I I", "substrate_atoms": 96, "positions_from_the_learned_potential_A": [[4.09, 4.95, 6.83], [5.28, 2.22, 6.82], [4.23, 1.0, 7.81], [5.14, 3.73, 7.81], [0.07, 5.61, 8.81], [3.95, 2.88, 8.81], [1.33, 3.52, 9.07], [2.68, 0.79, 9.07], [1.42, 5.18, 10.09], [2.59, 2.45, 10.09], [2.69, 4.19, 11.06], [1.33, 1.46, 11.06], [3.99, 2.12, 11.44], [0.02, 4.85, 11.44], [4.01, 3.83, 12.41], [5.35, 1.1, 12.41], [5.35, 2.83, 13.38], [4.01, 0.1, 13.38], [1.34, 0.79, 13.77], [2.68, 3.52, 13.77], [1.34, 2.52, 14.74], [2.68, 5.25, 14.74], [2.68, 1.52, 15.71], [1.34, 4.25, 15.71], [4.01, 4.94, 16.1], [5.35, 2.21, 16.1], [4.01, 1.21, 17.07], [5.35, 3.94, 17.07], [5.35, 0.21, 18.04], [4.01, 2.94, 18.04], [1.34, 3.62, 18.43], [2.68, 0.9, 18.43], [1.34, 5.35, 19.4], [2.68, 2.62, 19.4], [2.71, 4.34, 20.38], [1.31, 1.61, 20.36], [4.0, 2.26, 20.79], [0.02, 4.97, 20.77], [4.09, 4.01, 21.72], [5.3, 1.26, 21.74], [5.33, 2.92, 22.79], [4.1, 0.21, 22.83], [1.43, 0.92, 22.96], [2.73, 3.65, 23.03], [1.54, 2.75, 23.95], [2.41, 5.5, 24.08], [2.54, 1.57, 25.12], [1.3, 4.28, 24.9], [4.09, 10.41, 6.83], [5.28, 7.68, 6.82], [4.23, 6.46, 7.81], [5.14, 9.19, 7.81], [0.07, 0.15, 8.81], [3.95, 8.34, 8.81], [1.33, 8.97, 9.07], [2.68, 6.24, 9.07], [1.42, 10.64, 10.09], [2.59, 7.91, 10.09], [2.69, 9.65, 11.06], [1.33, 6.92, 11.06], [3.99, 7.58, 11.44], [0.02, 10.31, 11.44], [4.01, 9.29, 12.41], [5.35, 6.56, 12.41], [5.35, 8.29, 13.38], [4.01, 5.56, 13.38], [1.34, 6.25, 13.77], [2.68, 8.98, 13.77], [1.34, 7.98, 14.74], [2.68, 10.71, 14.74], [2.68, 6.98, 15.71], [1.34, 9.71, 15.71], [4.01, 10.4, 16.1], [5.35, 7.67, 16.1], [4.01, 6.67, 17.07], [5.35, 9.4, 17.07], [5.35, 5.67, 18.04], [4.01, 8.4, 18.04], [1.34, 9.08, 18.43], [2.68, 6.35, 18.43], [1.34, 10.81, 19.4], [2.68, 8.08, 19.4], [2.69, 9.82, 20.38], [1.27, 7.08, 20.31], [3.99, 7.74, 20.76], [0.01, 10.45, 20.78], [4.03, 9.47, 21.71], [5.28, 6.7, 21.74], [5.24, 8.37, 22.78], [4.06, 5.68, 22.79], [1.44, 6.4, 22.84], [2.71, 9.09, 23.03], [1.37, 8.3, 23.93], [2.53, 0.01, 24.06], [1.94, 7.04, 25.14], [1.28, 9.86, 24.88], [1.29, 10.62, 46.94], [1.29, 3.92, 46.59], [1.29, 7.07, 45.1], [3.97, 1.61, 45.46], [3.97, 9.09, 44.35], [3.98, 4.83, 43.41], [1.29, 1.23, 42.89], [1.3, 7.66, 41.77], [1.3, 4.28, 40.87], [3.97, 9.74, 40.84], [3.98, 2.2, 39.94], [3.97, 6.6, 38.89], [1.29, 10.27, 38.44], [1.29, 3.75, 37.39], [1.29, 7.13, 36.49], [3.97, 1.67, 36.45], [3.97, 9.21, 35.56], [3.97, 4.81, 34.5], [1.3, 1.14, 34.05], [1.3, 7.66, 33.01], [1.3, 4.28, 32.11], [3.97, 9.74, 32.07], [3.98, 2.2, 31.18], [4.03, 6.64, 30.17], [1.36, 10.27, 29.64], [1.19, 3.65, 28.67], [1.46, 7.17, 27.71], [3.72, 1.72, 27.62], [4.06, 9.4, 26.55], [4.11, 5.12, 26.32]], "relaxed_positions_A": [[4.09, 4.95, 6.83], [5.28, 2.22, 6.82], [4.23, 1.0, 7.81], [5.14, 3.73, 7.81], [0.07, 5.61, 8.81], [3.95, 2.88, 8.81], [1.33, 3.52, 9.07], [2.68, 0.79, 9.07], [1.42, 5.18, 10.09], [2.59, 2.45, 10.09], [2.69, 4.19, 11.06], [1.33, 1.46, 11.06], [3.99, 2.12, 11.44], [0.02, 4.85, 11.44], [4.01, 3.83, 12.41], [5.35, 1.1, 12.41], [5.35, 2.83, 13.38], [4.01, 0.1, 13.38], [1.34, 0.79, 13.77], [2.68, 3.52, 13.77], [1.34, 2.52, 14.74], [2.68, 5.25, 14.74], [2.68, 1.52, 15.71], [1.34, 4.25, 15.71], [4.01, 4.94, 16.1], [5.35, 2.21, 16.1], [4.01, 1.21, 17.07], [5.35, 3.94, 17.07], [5.35, 0.21, 18.04], [4.01, 2.94, 18.04], [1.34, 3.62, 18.43], [2.68, 0.9, 18.43], [1.34, 5.35, 19.4], [2.68, 2.62, 19.4], [2.7, 4.34, 20.38], [1.31, 1.62, 20.36], [4.01, 2.27, 20.78], [0.01, 4.99, 20.76], [4.08, 4.04, 21.73], [5.31, 1.28, 21.74], [5.33, 2.94, 22.79], [4.1, 0.22, 22.82], [1.44, 0.94, 22.96], [2.73, 3.65, 23.04], [1.53, 2.76, 23.96], [2.42, 5.51, 24.1], [2.53, 1.58, 25.13], [1.3, 4.3, 24.91], [4.09, 10.41, 6.83], [5.28, 7.68, 6.82], [4.23, 6.46, 7.81], [5.14, 9.19, 7.81], [0.07, 0.15, 8.81], [3.95, 8.34, 8.81], [1.33, 8.97, 9.07], [2.68, 6.24, 9.07], [1.42, 10.64, 10.09], [2.59, 7.91, 10.09], [2.69, 9.65, 11.06], [1.33, 6.92, 11.06], [3.99, 7.58, 11.44], [0.02, 10.31, 11.44], [4.01, 9.29, 12.41], [5.35, 6.56, 12.41], [5.35, 8.29, 13.38], [4.01, 5.56, 13.38], [1.34, 6.25, 13.77], [2.68, 8.98, 13.77], [1.34, 7.98, 14.74], [2.68, 10.71, 14.74], [2.68, 6.98, 15.71], [1.34, 9.71, 15.71], [4.01, 10.4, 16.1], [5.35, 7.67, 16.1], [4.01, 6.67, 17.07], [5.35, 9.4, 17.07], [5.35, 5.67, 18.04], [4.01, 8.4, 18.04], [1.34, 9.08, 18.43], [2.68, 6.35, 18.43], [1.34, 10.81, 19.4], [2.68, 8.08, 19.4], [2.68, 9.82, 20.38], [1.28, 7.08, 20.31], [3.99, 7.75, 20.76], [0.01, 10.46, 20.77], [4.03, 9.49, 21.71], [5.3, 6.72, 21.74], [5.24, 8.39, 22.78], [4.05, 5.7, 22.78], [1.44, 6.41, 22.85], [2.71, 9.1, 23.04], [1.36, 8.32, 23.94], [2.52, 0.03, 24.07], [1.93, 7.05, 25.15], [1.26, 9.88, 24.87], [1.28, 10.63, 46.94], [1.29, 3.94, 46.59], [1.29, 7.09, 45.1], [3.96, 1.62, 45.46], [3.97, 9.11, 44.35], [3.97, 4.85, 43.41], [1.29, 1.25, 42.89], [1.29, 7.68, 41.77], [1.29, 4.29, 40.87], [3.97, 9.75, 40.84], [3.97, 2.22, 39.94], [3.97, 6.62, 38.89], [1.29, 10.29, 38.44], [1.29, 3.76, 37.39], [1.29, 7.15, 36.49], [3.97, 1.69, 36.45], [3.96, 9.22, 35.56], [3.97, 4.82, 34.5], [1.29, 1.15, 34.05], [1.29, 7.68, 33.01], [1.29, 4.29, 32.11], [3.97, 9.75, 32.07], [3.97, 2.22, 31.18], [4.02, 6.64, 30.16], [1.34, 10.31, 29.63], [1.2, 3.67, 28.64], [1.46, 7.19, 27.72], [3.74, 1.73, 27.64], [4.06, 9.41, 26.56], [4.12, 5.15, 26.31]], "largest_force_eV_per_A": 0.054}, "run_times": ["structure search with the learned potential PET-MAD and D3 (126 atoms): 265 s on 16 vCPUs (AMD EPYC).", "r²SCAN+rVV10 potentials and edges of a bulk crystal in our DFT code, 2 runs (6 to 12 atoms): 6 to 7 s each on 16 vCPUs (AMD EPYC, Intel Xeon).", "HSE06 band edges of a bulk crystal in our DFT code, 2 runs (6 to 12 atoms): 8 to 20 s each on 16 vCPUs (AMD EPYC).", "r²SCAN+rVV10 relaxation of a slab in our DFT code, 5 runs (30 to 126 atoms): 53 to 380 s each on 16 vCPUs (Intel Xeon).", "r²SCAN+rVV10 single point of a slab in our DFT code, 5 runs (30 to 126 atoms): 24 to 139 s each on 16 vCPUs (Intel Xeon)."]}